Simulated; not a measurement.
{"series": "Paramagnetic pairs with Ti on a site of Hf in monoclinic HfO₂, at the charge +1", "what_changes": "its partner (a small v is a vacancy)", "about": "These values are gathered from the members' own records, and the series may have further members that aren't given here. A pair of members is compared in the methods that have both. The methods disagree on it if two put it in opposite orders, each by more than any stated margin, and it's otherwise too close to tell if one is within that margin. Signs are counted likewise. A percentage is null where the mean size is within the margin. Agreement between methods doesn't show that they're right.", "quantities": [{"quantity": "the principal hyperfine coupling of ¹⁷⁷Hf, for the shell and along the axis where it's largest in HSE06, in MHz", "methods_and_checks": ["These are calculated by DFT in VASP, in HSE06, a dielectric-dependent PBE0, r²SCAN and PBEsol, all at HSE06's static structure, with no spin–orbit coupling. Even in the hybrids, a small isotropic part can be off by tens of per cent or more for that reason, as each record's tests on radicals show. Each cell has one k-point. For the same spin density a coupling goes as 1/S. Against measured couplings, HSE06's median error in size was 7% for nuclei other than transition-metal guests' own, which passed our check, and 39% for those, which missed it: d³ and d⁵ ions were too small, and the d⁷ and d⁸ ions of Co, Ni and Cu too large."], "members": [{"member": "C_O, S = 1/2", "note": "on site 2 of O's 2 kinds (3 Hf at a mean 2.08 Å in the crystal); the PAW file's error in its metal's a is large; never the lowest charge", "HSE06": 21.9, "DD-PBE0": 22.3, "r²SCAN": 21.6, "PBEsol": 24.8}, {"member": "Lu_Hf, S = 1", "note": "the PAW file's error in its metal's a is large", "HSE06": -10.6, "DD-PBE0": -10.3, "r²SCAN": -9.74, "PBEsol": -7.07}, {"member": "O_i, S = 1/2", "HSE06": -17.1, "DD-PBE0": -16.5, "r²SCAN": -16.2, "PBEsol": -13.2}, {"member": "S_O, S = 1/2", "note": "on site 2 of O's 2 kinds (3 Hf at a mean 2.08 Å in the crystal); never the lowest charge", "HSE06": 18.1, "DD-PBE0": 18.0, "r²SCAN": 17.5, "PBEsol": 19.3}, {"member": "Si_Hf, S = 1/2", "note": "perhaps not the lowest state", "HSE06": -24.2, "DD-PBE0": -23.2, "r²SCAN": -21.1, "PBEsol": -16.6}, {"member": "Sn_Hf, S = 1/2", "note": "the PAW file's error in its metal's a is large", "HSE06": -15.2, "DD-PBE0": -14.8, "r²SCAN": -14.8, "PBEsol": -10.8}, {"member": "Zr_Hf, S = 1/2", "note": "a small coupling of Zr is rough; the PAW file's error in its metal's a is large", "HSE06": -13.8, "DD-PBE0": -13.4, "r²SCAN": -13.6, "PBEsol": -10.6}, {"member": "v_O, S = 1/2", "note": "on site 2 of O's 2 kinds (3 Hf at a mean 2.08 Å in the crystal); the PAW file's error in its metal's a is large", "HSE06": 11.6, "DD-PBE0": 12.1, "r²SCAN": 14.4, "PBEsol": 17.2}], "agreement": {"margin": 1.0, "all methods": {"on_each_member's_sign": {"agree": 8, "disagree": 0}, "on_each_pair's_order": {"agree": 27, "disagree": 0, "too_close_to_tell": 1}}, "DD-PBE0 against HSE06": {"on_each_member's_sign": {"agree": 8, "disagree": 0}, "on_each_pair's_order": {"agree": 28, "disagree": 0}, "mean_difference": 0.438, "mean_absolute_difference_as_percent_of_the_mean_size": 2.8, "mean_absolute_difference_in_changes_between_members_as_percent_of_their_mean_size": 1.6}, "r²SCAN against HSE06": {"on_each_member's_sign": {"agree": 8, "disagree": 0}, "on_each_pair's_order": {"agree": 28, "disagree": 0}, "mean_difference": 0.92, "mean_absolute_difference_as_percent_of_the_mean_size": 6.9, "mean_absolute_difference_in_changes_between_members_as_percent_of_their_mean_size": 7.5}, "PBEsol against HSE06": {"on_each_member's_sign": {"agree": 8, "disagree": 0}, "on_each_pair's_order": {"agree": 27, "disagree": 0, "too_close_to_tell": 1}, "mean_difference": 4.04, "mean_absolute_difference_as_percent_of_the_mean_size": 24.4, "mean_absolute_difference_in_changes_between_members_as_percent_of_their_mean_size": 10.7}}}, {"quantity": "the principal hyperfine coupling of ¹⁷O, for the shell and along the axis where it's largest in HSE06, in MHz", "methods_and_checks": ["These are calculated by DFT in VASP, in HSE06, a dielectric-dependent PBE0, r²SCAN and PBEsol, all at HSE06's static structure, with no spin–orbit coupling. Even in the hybrids, a small isotropic part can be off by tens of per cent or more for that reason, as each record's tests on radicals show. Each cell has one k-point. For the same spin density a coupling goes as 1/S. Against measured couplings, HSE06's median error in size was 7% for nuclei other than transition-metal guests' own, which passed our check, and 39% for those, which missed it: d³ and d⁵ ions were too small, and the d⁷ and d⁸ ions of Co, Ni and Cu too large."], "members": [{"member": "C_O, S = 1/2", "note": "on site 2 of O's 2 kinds (3 Hf at a mean 2.08 Å in the crystal); the PAW file's error in its metal's a is large; never the lowest charge", "HSE06": -50.9, "DD-PBE0": -50.1, "r²SCAN": -58.4, "PBEsol": -42.8}, {"member": "Lu_Hf, S = 1", "note": "the PAW file's error in its metal's a is large", "HSE06": -147.0, "DD-PBE0": -143.0, "r²SCAN": -150.0, "PBEsol": -89.1}, {"member": "O_i, S = 1/2", "HSE06": -250.0, "DD-PBE0": -243.0, "r²SCAN": -255.0, "PBEsol": -186.0}, {"member": "S_O, S = 1/2", "note": "on site 2 of O's 2 kinds (3 Hf at a mean 2.08 Å in the crystal); never the lowest charge", "HSE06": -167.0, "DD-PBE0": -163.0, "r²SCAN": -175.0, "PBEsol": -131.0}, {"member": "Si_Hf, S = 1/2", "note": "perhaps not the lowest state", "HSE06": -230.0, "DD-PBE0": -226.0, "r²SCAN": -244.0, "PBEsol": -187.0}, {"member": "Sn_Hf, S = 1/2", "note": "the PAW file's error in its metal's a is large", "HSE06": -294.0, "DD-PBE0": -287.0, "r²SCAN": -296.0, "PBEsol": -166.0}, {"member": "Zr_Hf, S = 1/2", "note": "a small coupling of Zr is rough; the PAW file's error in its metal's a is large", "HSE06": -292.0, "DD-PBE0": -284.0, "r²SCAN": -291.0, "PBEsol": -161.0}, {"member": "v_O, S = 1/2", "note": "on site 2 of O's 2 kinds (3 Hf at a mean 2.08 Å in the crystal); the PAW file's error in its metal's a is large", "HSE06": -9.66, "DD-PBE0": -9.76, "r²SCAN": -12.1, "PBEsol": -9.19}], "agreement": {"margin": 1.0, "all methods": {"on_each_member's_sign": {"agree": 8, "disagree": 0}, "on_each_pair's_order": {"agree": 23, "disagree": 4, "too_close_to_tell": 1}}, "DD-PBE0 against HSE06": {"on_each_member's_sign": {"agree": 8, "disagree": 0}, "on_each_pair's_order": {"agree": 28, "disagree": 0}, "mean_difference": 4.34, "mean_absolute_difference_as_percent_of_the_mean_size": 2.4, "mean_absolute_difference_in_changes_between_members_as_percent_of_their_mean_size": 2.7}, "r²SCAN against HSE06": {"on_each_member's_sign": {"agree": 8, "disagree": 0}, "on_each_pair's_order": {"agree": 28, "disagree": 0}, "mean_difference": -5.12, "mean_absolute_difference_as_percent_of_the_mean_size": 3.0, "mean_absolute_difference_in_changes_between_members_as_percent_of_their_mean_size": 4.3}, "PBEsol against HSE06": {"on_each_member's_sign": {"agree": 8, "disagree": 0}, "on_each_pair's_order": {"agree": 23, "disagree": 4, "too_close_to_tell": 1}, "mean_difference": 58.6, "mean_absolute_difference_as_percent_of_the_mean_size": 32.5, "mean_absolute_difference_in_changes_between_members_as_percent_of_their_mean_size": 45.2}}}]}